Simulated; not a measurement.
{"formula": "Mg2Hg2SF6", "space_group": "Fd-3m", "property": "orbital make-up of the electronic states", "method": {"name": "r²SCAN, with Löwdin's projections of the states", "program": "our DFT code", "known_error": "In our tests on 61 crystals, our DFT code and VASP agreed within 0.05 eV on a centre and 1 point on a share nine times in ten, but another choice of orbitals often changes a share by 10 to 60% of itself, and typically moves a centre by 0.1 eV, or by 0.3 for an early metal's d and 0.7 for a metal's p."}, "notes": ["Our DFT code projects the states on free atoms' orbitals, made orthogonal by Löwdin's method, and our own script averages over energy, so counts and shares are approximate.", "A shell's centre is the mean energy of the middle 80% of its filled states, over all its element's atoms, and its marks are the means around their 10% and 90% points. Its count includes its share of the bonds, so a formally empty shell has one too.", "What a shell has below the lowest energy that is counted, as in the 2s bands of N, O and F, is left out, so its count can be short.", "Energies are from the valence-band top, and states are counted down to −12 eV, or −17 for Hg 5d. A shell may have gaps between its marks, so its centre is a mean and needn't be a level. Weight in a distant band can pull a mark far out, and the centre too.", "The shares of the highest filled and the lowest empty state are means over any states that are degenerate with them. Those within 0.3 eV can differ, since a flatter band nearby can outweigh that state.", "These states are calculated without spin–orbit coupling, which would split Hg 5d.", "The remaining notes are on the crystal's structure and ground state.", "The gap of a halide in r²SCAN is typically 25 to 35% too narrow, by our tests.", "With spin–orbit coupling a gap in r²SCAN is usually too narrow, so it needn't be nearer the real one than the gap without."], "caution": "Some of these results are doubtful; see the notes after them.", "values": {"filled_shells": {"Hg 5d": {"electrons_per_atom": 9.9, "centre_eV": -4.89, "lower_mark_eV": -6.4, "upper_mark_eV": -3.0}, "S 3p": {"electrons_per_atom": 4.8, "centre_eV": -3.16, "lower_mark_eV": -7.2, "upper_mark_eV": -0.3}, "F 2p": {"electrons_per_atom": 5.8, "centre_eV": -1.69, "lower_mark_eV": -3.2, "upper_mark_eV": -0.7}}, "shares_within_0.3_eV_of_the_valence_band_top_percent": {"F 2p": 53, "S 3p": 21, "Hg 5d": 16, "the rest": 9}, "shares_within_0.3_eV_of_the_conduction_band_bottom_percent": {"F 2p": 6, "Hg 5d": 4, "S 3p": 3, "the rest": 88}, "shares_of_the_highest_filled_state_percent": {"F 2p": 54, "S 3p": 20, "Hg 5d": 16, "the rest": 10}, "shares_of_the_lowest_empty_state_percent": {"Hg 5d": 4, "F 2p": 4, "the rest": 92}}, "structure": {"origin_choice": 2, "cell": {"a": 10.707}, "sites": [["Mg", "16c", 0, 0, 0], ["Hg", "16d", 0.5, 0.5, 0.5], ["S", "8b", 0.375, 0.375, 0.375], ["F", "48f", 0.3168, 0.125, 0.125]], "relaxed_in": "r²SCAN", "starting_structure": "a guess, made by putting other elements into another crystal's structure, and relaxing or resizing it with learned potentials"}, "ground_state": {"method": "r²SCAN", "program": "our DFT code", "energy_above_hull_meV_per_atom": 0, "magnetic_order": "none"}, "notes_on_the_results": {"notes": ["The rest of the states lies in shells that aren't named, such as most elements' outer s, or in no orbital, as between the atoms. At the conduction-band bottom it is so large that the named shells are a poor description. Most metals' empty p shells aren't projected on, so their neighbours' counts and shares take in part of that weight."]}, "run_times": {"this_property": ["Our DFT code, r²SCAN single point with density of states (22 atoms, 4×4×4 k-mesh, 9×9×9 k-mesh for the density of states): 17 s on 16 vCPUs (Intel Xeon)."]}}